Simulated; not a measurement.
{"series": "Thermal ALD from MoO2Cl2 and Si2H6", "what_changes": "the film or its face", "about": "These values are gathered from the members' own records, and the series may have further members that aren't given here. A pair of members is compared in the methods that have both. The methods disagree on it if two put it in opposite orders, each by more than any stated margin, and it's otherwise too close to tell if one is within that margin. Signs are counted likewise. A percentage is null where the mean size is within the margin. Agreement between methods doesn't show that they're right.", "quantities": [{"quantity": "the lowest temperature at which the film grows, limited or not, in K", "methods_and_checks": ["Our own mean-field simulations of thermal ALD on one face of the film, every 25 °C from 50 to 650 °C, with rate constants from plane-wave DFT: rev-vdW-DF2's structures and vibrations, and each functional's single points. Doses are 10 Pa of the precursor for 2 s and 100 Pa of each co-reactant for 10 s. optB88-vdW is close kin to rev-vdW-DF2, and RPBE has no dispersion, which can give a molecule a false barrier to landing. The model has only the film's own surface and buries free carbon only where a quantity says so, so it can miss the decomposition that ends a real window. It assumes that by-products never return, so that an uphill cycle can run, that a dose of Si or B limits itself, and that just one layer of a compound film can react in a cycle, and mixes freely. It also assumes that H and a co-reactant's own species don't crowd the precursor's, though in DFT's layers they do. Many windows rest on that, so a note gives rev-vdW-DF2's value with shared crowding where it differs. Each cycle has its own list of steps, whose choice can change a carbon-bearing precursor's growth hundreds of times, and decide whether there is any. A full layer can jam, since a step's products need their whole size in it, which can give a false lack of growth. Growth can be very sensitive to those sizes: making one residue 7% smaller cut one cycle's a hundredfold, and giving fragments that differ only in H their own sizes, in place of one, moved some onsets by over 200 K, in several functionals alike. Growth counts as the film's where it's near its composition, the precursor doesn't go on depositing with its residues, and no one foreign solid stays favoured, with over one atom a nm² of its foreign elements on the face, through all the doses (in unlimited growth, the precursor's) of the last cycle, or of most of the last ones where they swing. One usually is after some dose, so a real film may be impure. Growth doesn't count as self-limited where a longer dose of the precursor, or of a co-reactant with Al or Zn, was found to raise the deposit steeply, to several layers. All four functionals put every checked deposition from a halide, a carbonyl or RuO4 too far uphill, by about half of its enthalpy's mean size, so a lack of growth, or etching, may be false even where they agree. This model missed our pass mark against published processes (70% of each outcome right, and temperatures within 50 K, better than guessing their median and 75% in order). So did an earlier version, whose cases guided its changes. It ran at its own doses, on flat faces, and is fitted to no case, but wasn't built blind to any. Growth counted, self-limited or not, at any temperature that the paper tried, unless one foreign solid stayed favoured. The figures are rev-vdW-DF2's. Its new cases are too few for a pass. Of 6 processes that grew the metal, it grew it in 3, but all of those are just old cases with one more dose. In 6 that grew an oxide or a nitride, it grew no metal, but nothing else either. For 7 precursors, its temperatures of decomposition were a mean 219 K from the published ones (42% of the absolute temperature; +162 K with its sign), or 120 K (23%; +40 K) if their carbon can become graphite, against 85 K for guessing their median. Many of the published ones are only upper bounds, and one is disputed. On the old cases, which are no test of the changes, it grew the metal in 19 of the 24 that did (RPBE in 4, and rev-vdW-DF2 in 2 if every adsorbate crowds every other), and wrongly in 3 of the 11 that didn't. It was off by 78 K (16%; +58 K) in 18 lowest reported temperatures of growth, against 47 K for guessing, and by 267 K (50%; +255 K) in 8 of decomposition, or 126 K (24%; +37 K) with graphite, against 86 K. Temperatures outside 50 to 650 °C count as those ends, and without graphite 9 of the 15 precursors didn't decompose below 650 °C. Most of the processes that grew the metal burn the ligands of Ru, Rh or Ir, and none confirms the model's growth from a chloride, or of a silicide or an aluminide. The model also missed our pass mark on published processes for Co, Cu, Ni, Pt, W and four nitrides, with no silicide or aluminide among them. They were listed beforehand, but the model was then changed after runs on closely related cycles, and a few weren't calculated. In rev-vdW-DF2 it grew the metal in 13 of 15 that did (7 if every adsorbate crowds every other, and 4 in RPBE), though two of those were only a Cu precursor's own decomposition. The count stayed at 13 until more of nitrogen's steps were added, which made it 14, but that came after these results had been seen, so the gain is no test. It grew the metal in just 2 of 12 more that had been set aside as poorer tests. It grew a conducting nitride in 2 of 10 that did, and only from 450 °C. Of 28 that gave an oxide, another nitride or nothing, it wrongly grew the conductor in 11 (4 with that crowding), and nothing in 14. With O₂ or O₃ as the only co-reactant, all 12 processes of Co, Cu, Ni and W really gave oxides, but it gave the metal in 7. It was off by a mean 122 K (23% of the absolute temperature; +89 K with its sign) in 11 lowest reported temperatures of growth, most of all on the nitrides, against 79 K for guessing their median. In 11 temperatures of decomposition, many only bounds and none on Cu or Ni, it was off by 264 K (51%; +264 K), or 135 K (26%; +84 K) with graphite, against 66 K. Those figures count as 650 °C the 2 that didn't grow below that, and the 7 that didn't decompose (1 with graphite)."], "members": [{"member": "Mo(110)", "note": "None up to 923 K in rev-vdW-DF2, r²SCAN+rVV10 and optB88-vdW. With shared crowding, 923 K. The cycles already deposit from 848 K in rev-vdW-DF2 (solid MoSi2), 873 K in optB88-vdW (solid SiO2) and 723 K in RPBE (solid SiO2), and only the favouring of that solid keeps this from counting. How much of it would form wasn't calculated. SiO leaves as fast as its vapour pressure in the model allows at 550 to 650 °C in rev-vdW-DF2; 550 to 650 °C in optB88-vdW; 425 to 550 °C in RPBE. That rate is an upper bound, and the pressure can be several powers of ten off, so any etching, onset or end of growth there is unsure. Near or below the simulated amounts of O*, DFT's layers rebuild the face or react, so their saturation is unsure, and a real face may go on reacting.", "RPBE": 823.0}, {"member": "Mo(111)", "note": "None up to 923 K in rev-vdW-DF2, r²SCAN+rVV10 and optB88-vdW. The cycles already deposit from 848 K in rev-vdW-DF2 (solid SiO2), 873 K in optB88-vdW (solid SiO2) and 723 K in RPBE (solid MoSi2), and only the favouring of that solid keeps this from counting. How much of it would form wasn't calculated. MoO2Cl or SiO leaves as fast as its vapour pressure in the model allows at 550 to 650 °C in rev-vdW-DF2; 500 °C in r²SCAN+rVV10; 475 to 650 °C in optB88-vdW; 425 to 550 °C in RPBE. That rate is an upper bound, and the pressure can be several powers of ten off, so any etching, onset or end of growth there is unsure. In rev-vdW-DF2 at 50 to 75 and 250 to 650 °C the cycles leave over 1.5 units of adsorbed oxide on each nm². Its crowding is from DFT's layers, which from 5 or 6 units a nm² are two storeys of linked oxide, so a real face may go on oxidising. Those curves are unsure among O*, and any oxyhalides keep their footprints. ", "RPBE": 823.0}, {"member": "Mo(321)", "note": "None up to 923 K in rev-vdW-DF2, r²SCAN+rVV10 and optB88-vdW. The cycles already deposit from 848 K in rev-vdW-DF2 (solid SiO2), 873 K in optB88-vdW (solid SiO2) and 723 K in RPBE (solid SiO2), and only the favouring of that solid keeps this from counting. How much of it would form wasn't calculated. In the model all sites are alike, and each fragment and top has the best place that was found, so on this face every site can act as the step's edge, and the terraces have no paths of their own. MoO3 or SiO leaves as fast as its vapour pressure in the model allows at 550 to 650 °C in rev-vdW-DF2; 550 to 650 °C in optB88-vdW; 425 to 525 °C in RPBE. That rate is an upper bound, and the pressure can be several powers of ten off, so any etching, onset or end of growth there is unsure. In rev-vdW-DF2 at 50 to 75 and 175 to 225 °C the cycles leave over 1.5 units of adsorbed oxide on each nm². It's crowded by its footprint, a rough rule on which the growth can depend strongly. Near or below the simulated amounts of O*, DFT's layers rebuild the face or react, so their saturation is unsure, and a real face may go on reacting.", "RPBE": 798.0}, {"member": "Mo₃Si(110)", "note": "None up to 923 K in rev-vdW-DF2, r²SCAN+rVV10, optB88-vdW and RPBE. SiO leaves as fast as its vapour pressure in the model allows at 550 to 650 °C in rev-vdW-DF2; 550 to 650 °C in optB88-vdW; 425 to 550 °C in RPBE. That rate is an upper bound, and the pressure can be several powers of ten off, so any etching, onset or end of growth there is unsure. Near or below the simulated amounts of O*, DFT's layers rebuild the face or react, so their saturation is unsure, and a real face may go on reacting."}, {"member": "Mo₅Si₃(110)", "note": "None up to 923 K in rev-vdW-DF2, r²SCAN+rVV10, optB88-vdW and RPBE. MoOCl2 or SiO leaves as fast as its vapour pressure in the model allows at 550 to 650 °C in rev-vdW-DF2; 350 °C in r²SCAN+rVV10; 550 to 650 °C in optB88-vdW; 425 to 550 °C in RPBE. That rate is an upper bound, and the pressure can be several powers of ten off, so any etching, onset or end of growth there is unsure. Near or below the simulated amounts of O*, DFT's layers rebuild the face or react, so their saturation is unsure, and a real face may go on reacting."}, {"member": "hexagonal MoSi₂(10-11)", "note": "None up to 923 K in rev-vdW-DF2, r²SCAN+rVV10, optB88-vdW and RPBE. The cycles already deposit from 848 K in rev-vdW-DF2 (solid SiO2) and 848 K in optB88-vdW (solid SiO2), and only the favouring of that solid keeps this from counting. How much of it would form wasn't calculated. SiO leaves as fast as its vapour pressure in the model allows at 550 to 650 °C in rev-vdW-DF2; 550 to 650 °C in optB88-vdW; 425 to 475 °C in RPBE. That rate is an upper bound, and the pressure can be several powers of ten off, so any etching, onset or end of growth there is unsure. Near or below the simulated amounts of O*, DFT's layers rebuild the face or react, so their saturation is unsure, and a real face may go on reacting."}, {"member": "tetragonal MoSi₂(110)", "note": "None up to 923 K in rev-vdW-DF2, r²SCAN+rVV10 and optB88-vdW. The cycles already deposit from 848 K in rev-vdW-DF2 (solid SiO2), 848 K in optB88-vdW (solid SiO2) and 723 K in RPBE (solid SiO2), and only the favouring of that solid keeps this from counting. How much of it would form wasn't calculated. SiO leaves as fast as its vapour pressure in the model allows at 550 to 650 °C in rev-vdW-DF2; 550 to 650 °C in optB88-vdW; 425 to 550 °C in RPBE. That rate is an upper bound, and the pressure can be several powers of ten off, so any etching, onset or end of growth there is unsure.", "RPBE": 773.0}, {"member": "tetragonal MoSi₂(112)", "note": "None up to 923 K in rev-vdW-DF2, r²SCAN+rVV10, optB88-vdW and RPBE. The cycles already deposit from 848 K in rev-vdW-DF2 (solid SiO2) and 873 K in optB88-vdW (solid SiO2), and only the favouring of that solid keeps this from counting. How much of it would form wasn't calculated. SiO leaves as fast as its vapour pressure in the model allows at 550 to 650 °C in rev-vdW-DF2; 550 to 650 °C in optB88-vdW; 425 to 475 °C in RPBE. That rate is an upper bound, and the pressure can be several powers of ten off, so any etching, onset or end of growth there is unsure. Near or below the simulated amounts of O*, DFT's layers rebuild the face or react, so their saturation is unsure, and a real face may go on reacting."}]}, {"quantity": "the width of the film's window of self-limited growth up to 400 °C, in K (25 for each temperature in it)", "methods_and_checks": ["Our own mean-field simulations of thermal ALD on one face of the film, every 25 °C from 50 to 650 °C, with rate constants from plane-wave DFT: rev-vdW-DF2's structures and vibrations, and each functional's single points. Doses are 10 Pa of the precursor for 2 s and 100 Pa of each co-reactant for 10 s. optB88-vdW is close kin to rev-vdW-DF2, and RPBE has no dispersion, which can give a molecule a false barrier to landing. The model has only the film's own surface and buries free carbon only where a quantity says so, so it can miss the decomposition that ends a real window. It assumes that by-products never return, so that an uphill cycle can run, that a dose of Si or B limits itself, and that just one layer of a compound film can react in a cycle, and mixes freely. It also assumes that H and a co-reactant's own species don't crowd the precursor's, though in DFT's layers they do. Many windows rest on that, so a note gives rev-vdW-DF2's value with shared crowding where it differs. Each cycle has its own list of steps, whose choice can change a carbon-bearing precursor's growth hundreds of times, and decide whether there is any. A full layer can jam, since a step's products need their whole size in it, which can give a false lack of growth. Growth can be very sensitive to those sizes: making one residue 7% smaller cut one cycle's a hundredfold, and giving fragments that differ only in H their own sizes, in place of one, moved some onsets by over 200 K, in several functionals alike. Growth counts as the film's where it's near its composition, the precursor doesn't go on depositing with its residues, and no one foreign solid stays favoured, with over one atom a nm² of its foreign elements on the face, through all the doses (in unlimited growth, the precursor's) of the last cycle, or of most of the last ones where they swing. One usually is after some dose, so a real film may be impure. Growth doesn't count as self-limited where a longer dose of the precursor, or of a co-reactant with Al or Zn, was found to raise the deposit steeply, to several layers. All four functionals put every checked deposition from a halide, a carbonyl or RuO4 too far uphill, by about half of its enthalpy's mean size, so a lack of growth, or etching, may be false even where they agree. This model missed our pass mark against published processes (70% of each outcome right, and temperatures within 50 K, better than guessing their median and 75% in order). So did an earlier version, whose cases guided its changes. It ran at its own doses, on flat faces, and is fitted to no case, but wasn't built blind to any. Growth counted, self-limited or not, at any temperature that the paper tried, unless one foreign solid stayed favoured. The figures are rev-vdW-DF2's. Its new cases are too few for a pass. Of 6 processes that grew the metal, it grew it in 3, but all of those are just old cases with one more dose. In 6 that grew an oxide or a nitride, it grew no metal, but nothing else either. For 7 precursors, its temperatures of decomposition were a mean 219 K from the published ones (42% of the absolute temperature; +162 K with its sign), or 120 K (23%; +40 K) if their carbon can become graphite, against 85 K for guessing their median. Many of the published ones are only upper bounds, and one is disputed. On the old cases, which are no test of the changes, it grew the metal in 19 of the 24 that did (RPBE in 4, and rev-vdW-DF2 in 2 if every adsorbate crowds every other), and wrongly in 3 of the 11 that didn't. It was off by 78 K (16%; +58 K) in 18 lowest reported temperatures of growth, against 47 K for guessing, and by 267 K (50%; +255 K) in 8 of decomposition, or 126 K (24%; +37 K) with graphite, against 86 K. Temperatures outside 50 to 650 °C count as those ends, and without graphite 9 of the 15 precursors didn't decompose below 650 °C. Most of the processes that grew the metal burn the ligands of Ru, Rh or Ir, and none confirms the model's growth from a chloride, or of a silicide or an aluminide. The model also missed our pass mark on published processes for Co, Cu, Ni, Pt, W and four nitrides, with no silicide or aluminide among them. They were listed beforehand, but the model was then changed after runs on closely related cycles, and a few weren't calculated. In rev-vdW-DF2 it grew the metal in 13 of 15 that did (7 if every adsorbate crowds every other, and 4 in RPBE), though two of those were only a Cu precursor's own decomposition. The count stayed at 13 until more of nitrogen's steps were added, which made it 14, but that came after these results had been seen, so the gain is no test. It grew the metal in just 2 of 12 more that had been set aside as poorer tests. It grew a conducting nitride in 2 of 10 that did, and only from 450 °C. Of 28 that gave an oxide, another nitride or nothing, it wrongly grew the conductor in 11 (4 with that crowding), and nothing in 14. With O₂ or O₃ as the only co-reactant, all 12 processes of Co, Cu, Ni and W really gave oxides, but it gave the metal in 7. It was off by a mean 122 K (23% of the absolute temperature; +89 K with its sign) in 11 lowest reported temperatures of growth, most of all on the nitrides, against 79 K for guessing their median. In 11 temperatures of decomposition, many only bounds and none on Cu or Ni, it was off by 264 K (51%; +264 K), or 135 K (26%; +84 K) with graphite, against 66 K. Those figures count as 650 °C the 2 that didn't grow below that, and the 7 that didn't decompose (1 with graphite)."], "members": [{"member": "Mo(110)", "note": "SiO leaves as fast as its vapour pressure in the model allows at 550 to 650 °C in rev-vdW-DF2; 550 to 650 °C in optB88-vdW; 425 to 550 °C in RPBE. That rate is an upper bound, and the pressure can be several powers of ten off, so any etching, onset or end of growth there is unsure. Near or below the simulated amounts of O*, DFT's layers rebuild the face or react, so their saturation is unsure, and a real face may go on reacting.", "rev-vdW-DF2": 0.0, "r²SCAN+rVV10": 0.0, "optB88-vdW": 0.0, "RPBE": 0.0}, {"member": "Mo(111)", "note": "MoO2Cl or SiO leaves as fast as its vapour pressure in the model allows at 550 to 650 °C in rev-vdW-DF2; 500 °C in r²SCAN+rVV10; 475 to 650 °C in optB88-vdW; 425 to 550 °C in RPBE. That rate is an upper bound, and the pressure can be several powers of ten off, so any etching, onset or end of growth there is unsure. In rev-vdW-DF2 at 50 to 75 and 250 to 650 °C the cycles leave over 1.5 units of adsorbed oxide on each nm². Its crowding is from DFT's layers, which from 5 or 6 units a nm² are two storeys of linked oxide, so a real face may go on oxidising. Those curves are unsure among O*, and any oxyhalides keep their footprints. ", "rev-vdW-DF2": 0.0, "r²SCAN+rVV10": 0.0, "optB88-vdW": 0.0, "RPBE": 0.0}, {"member": "Mo(321)", "note": "In the model all sites are alike, and each fragment and top has the best place that was found, so on this face every site can act as the step's edge, and the terraces have no paths of their own. MoO3 or SiO leaves as fast as its vapour pressure in the model allows at 550 to 650 °C in rev-vdW-DF2; 550 to 650 °C in optB88-vdW; 425 to 525 °C in RPBE. That rate is an upper bound, and the pressure can be several powers of ten off, so any etching, onset or end of growth there is unsure. In rev-vdW-DF2 at 50 to 75 and 175 to 225 °C the cycles leave over 1.5 units of adsorbed oxide on each nm². It's crowded by its footprint, a rough rule on which the growth can depend strongly. Near or below the simulated amounts of O*, DFT's layers rebuild the face or react, so their saturation is unsure, and a real face may go on reacting.", "rev-vdW-DF2": 0.0, "r²SCAN+rVV10": 0.0, "optB88-vdW": 0.0, "RPBE": 0.0}, {"member": "Mo₃Si(110)", "note": "SiO leaves as fast as its vapour pressure in the model allows at 550 to 650 °C in rev-vdW-DF2; 550 to 650 °C in optB88-vdW; 425 to 550 °C in RPBE. That rate is an upper bound, and the pressure can be several powers of ten off, so any etching, onset or end of growth there is unsure. Near or below the simulated amounts of O*, DFT's layers rebuild the face or react, so their saturation is unsure, and a real face may go on reacting.", "rev-vdW-DF2": 0.0, "r²SCAN+rVV10": 0.0, "optB88-vdW": 0.0, "RPBE": 0.0}, {"member": "Mo₅Si₃(110)", "note": "MoOCl2 or SiO leaves as fast as its vapour pressure in the model allows at 550 to 650 °C in rev-vdW-DF2; 350 °C in r²SCAN+rVV10; 550 to 650 °C in optB88-vdW; 425 to 550 °C in RPBE. That rate is an upper bound, and the pressure can be several powers of ten off, so any etching, onset or end of growth there is unsure. Near or below the simulated amounts of O*, DFT's layers rebuild the face or react, so their saturation is unsure, and a real face may go on reacting.", "rev-vdW-DF2": 0.0, "r²SCAN+rVV10": 0.0, "optB88-vdW": 0.0, "RPBE": 0.0}, {"member": "hexagonal MoSi₂(10-11)", "note": "SiO leaves as fast as its vapour pressure in the model allows at 550 to 650 °C in rev-vdW-DF2; 550 to 650 °C in optB88-vdW; 425 to 475 °C in RPBE. That rate is an upper bound, and the pressure can be several powers of ten off, so any etching, onset or end of growth there is unsure. Near or below the simulated amounts of O*, DFT's layers rebuild the face or react, so their saturation is unsure, and a real face may go on reacting.", "rev-vdW-DF2": 0.0, "r²SCAN+rVV10": 0.0, "optB88-vdW": 0.0, "RPBE": 0.0}, {"member": "tetragonal MoSi₂(110)", "note": "SiO leaves as fast as its vapour pressure in the model allows at 550 to 650 °C in rev-vdW-DF2; 550 to 650 °C in optB88-vdW; 425 to 550 °C in RPBE. That rate is an upper bound, and the pressure can be several powers of ten off, so any etching, onset or end of growth there is unsure.", "rev-vdW-DF2": 0.0, "r²SCAN+rVV10": 0.0, "optB88-vdW": 0.0, "RPBE": 0.0}, {"member": "tetragonal MoSi₂(112)", "note": "SiO leaves as fast as its vapour pressure in the model allows at 550 to 650 °C in rev-vdW-DF2; 550 to 650 °C in optB88-vdW; 425 to 475 °C in RPBE. That rate is an upper bound, and the pressure can be several powers of ten off, so any etching, onset or end of growth there is unsure. Near or below the simulated amounts of O*, DFT's layers rebuild the face or react, so their saturation is unsure, and a real face may go on reacting.", "rev-vdW-DF2": 0.0, "r²SCAN+rVV10": 0.0, "optB88-vdW": 0.0, "RPBE": 0.0}], "agreement": {"margin": 25.0, "all methods but RPBE": {"on_each_member's_sign": {"agree": 0, "disagree": 0, "too_close_to_tell": 8}, "on_each_pair's_order": {"agree": 0, "disagree": 0, "too_close_to_tell": 28}}, "all methods": {"on_each_member's_sign": {"agree": 0, "disagree": 0, "too_close_to_tell": 8}, "on_each_pair's_order": {"agree": 0, "disagree": 0, "too_close_to_tell": 28}}, "r²SCAN+rVV10 against rev-vdW-DF2": {"on_each_member's_sign": {"agree": 0, "disagree": 0, "too_close_to_tell": 8}, "on_each_pair's_order": {"agree": 0, "disagree": 0, "too_close_to_tell": 28}, "mean_difference": 0.0, "mean_absolute_difference_as_percent_of_the_mean_size": null, "mean_absolute_difference_in_changes_between_members_as_percent_of_their_mean_size": null}, "optB88-vdW against rev-vdW-DF2": {"on_each_member's_sign": {"agree": 0, "disagree": 0, "too_close_to_tell": 8}, "on_each_pair's_order": {"agree": 0, "disagree": 0, "too_close_to_tell": 28}, "mean_difference": 0.0, "mean_absolute_difference_as_percent_of_the_mean_size": null, "mean_absolute_difference_in_changes_between_members_as_percent_of_their_mean_size": null}, "RPBE against rev-vdW-DF2": {"on_each_member's_sign": {"agree": 0, "disagree": 0, "too_close_to_tell": 8}, "on_each_pair's_order": {"agree": 0, "disagree": 0, "too_close_to_tell": 28}, "mean_difference": 0.0, "mean_absolute_difference_as_percent_of_the_mean_size": null, "mean_absolute_difference_in_changes_between_members_as_percent_of_their_mean_size": null}}}]}